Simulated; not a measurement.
{"step": "BO* → B* + O*", "face": "Mo(321)", "method": "r²SCAN+rVV10 single points in two plane-wave PAW programs, our DFT code and VASP 6.6.1 (at 600 eV, mostly on its GW or hard potentials, with real-space projectors and from a rough start in RPBE), on a saddle and the minima on its two sides, as rev-vdW-DF2 made them from a learned potential's path. They share the slab of 66 atoms, the k-mesh and the smearing. Both values are without spin, so that they can be compared. rev-vdW-DF2 found no moment at the saddle, though r²SCAN may have a lower, magnetic state. The minima needn't be the lowest states of the reactants and products, and a star marks what is adsorbed. This tests the programs, and says nothing of the functional's own error.", "bonded": {"before": "B to 4 Mo; O to 2 Mo", "top": "B to 4 Mo; O to 2 Mo", "after": "B to 4 Mo; O to 2 Mo"}, "top_above_the_minimum_before_it_eV": {"our DFT code": 0.892, "VASP": 0.888, "difference": "0.004 eV, 0.4% of their mean size"}, "top_above_the_minimum_after_it_eV": {"our DFT code": 0.451, "VASP": 0.452, "difference": "0.001 eV, 0.2% of their mean size"}, "run_times": ["r²SCAN+rVV10 single point on a slab in our DFT code, with a search for lower electronic states, 3 runs (68 atoms): 128 to 193 s each on 16 vCPUs (AMD EPYC)."]}